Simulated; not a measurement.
{"formula": "MgGa2Te4", "space_group": "R-3m", "property": "effective masses", "method": {"name": "r²SCAN+rVV10 without spin–orbit coupling or phonons, as the bare bands' conductivity masses, averaged over each edge's carriers at 300 K", "program": "The DFT code and BoltzTraP2 26.3.1"}, "notes": ["A carrier's mass is the harmonic mean over directions.", "The distance to the next band is the least at one k-point, among the states within 0.1 eV of the edge.", "Spin–orbit coupling on its heavy atoms can change the masses markedly.", "Coordinates of k are in the reciprocal axes of the conventional cell.", "The remaining notes are on the crystal's structure and ground state.", "With spin–orbit coupling a gap in r²SCAN+rVV10 is usually too narrow, so it needn't be nearer the real one than the gap without."], "caution": "Some of these results are doubtful; see the notes after them.", "values": {"electron_mass_mₑ": 0.12, "electron_masses_by_direction_mₑ": {"in the ab plane": 0.1, "along c": 0.17}, "electron_density_of_states_mass_mₑ": 0.11, "effective_density_of_conduction_states_at_300_K_per_cm3": 9.1e+17, "conduction_bottom_at": "Γ", "distance_to_the_next_conduction_band_eV": 0.61, "hole_mass_mₑ": 1.5, "hole_masses_by_direction_mₑ": {"in the ab plane": 1.0, "along c": 39}, "hole_density_of_states_mass_mₑ": 5.4, "effective_density_of_valence_states_at_300_K_per_cm3": 3.2e+20, "valence_top_at": "near k = (0, 0.09, 0.44)", "distance_to_the_next_valence_band_eV": 0.0}, "structure": {"cell": {"a": 4.217, "c": 41.854}, "sites": [["Mg", "3a", 0, 0, 0], ["Ga", "6c", 0, 0, 0.2365], ["Te", "6c", 0, 0, 0.1251], ["Te", "6c", 0, 0, 0.2969]], "relaxed_in": "r²SCAN+rVV10", "starting_structure": "a guess, made by putting other elements into a known structure and scaling its cell"}, "ground_state": {"method": "r²SCAN+rVV10", "program": "dft", "energy_above_hull_meV_per_atom": 27, "magnetic_order": "none"}, "notes_on_the_results": {"notes": ["With spin–orbit coupling the valence top is at Γ, so the holes' masses may differ from these.", "The remaining notes are on the crystal's structure and ground state.", "The crystal lies 27 meV per atom above another structure of this formula, one built by analogy with a form of ZnGa₂Te₄, in space group I-4.", "In r²SCAN+rVV10, a gap as narrow as this crystal's is often half the real one, or less."], "on_the_method": {"known_error": "Spin–orbit coupling takes much of this crystal's gap, so these masses can be far off, which our tests don't cover."}}, "run_times": {"this_property": ["r²SCAN+rVV10 single point with band energies, 2 runs (7 atoms, 121 k-points): 8 s (bands at 1 k-point) and 10 s (bands at 30 k-points) on 4 vCPUs (AMD EPYC).", "r²SCAN+rVV10 single point with band energies, 5 runs (7 atoms, 121 k-points): from 9 s (bands at 155 k-points) to 15 s (bands at 320 k-points) on 16 vCPUs (AMD EPYC), summing to 58 s.", "BoltzTraP2, band interpolation and Boltzmann transport (7 atoms, 5 bands, 657 irreducible k-points): 15 s on 4 vCPUs (AMD EPYC).", "Together these used 18 vCPU-minutes."]}}